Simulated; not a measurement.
{"formula": "NaRa2ReO6", "space_group": "Fm-3m", "property": "effective masses", "method": {"name": "r²SCAN without spin–orbit coupling or phonons, as the bare bands' conductivity masses, averaged over each edge's carriers at 300 K", "program": "The DFT code and BoltzTraP2 26.3.1"}, "notes": ["The distance to the next band is the least at one k-point, among the states within 0.1 eV of the edge.", "Spin–orbit coupling on its heavy atoms can change the masses markedly.", "The remaining notes are on the crystal's structure and ground state.", "Nearly all the compounds of Ra from which the hull is built are copies of like elements' compounds, so a missing competing phase is likelier than usual.", "The gap in r²SCAN is typically 20 to 30% too narrow, by our tests."], "caution": "Some of these results are doubtful; see the notes after them.", "structure": {"cell": {"a": 8.432}, "sites": [["Na", "4a", 0, 0, 0], ["Ra", "8c", 0.25, 0.25, 0.25], ["Re", "4b", 0.5, 0.5, 0.5], ["O", "24e", 0.2769, 0, 0]], "relaxed_in": "r²SCAN", "starting_structure": "a guess, made by putting other elements into another crystal's structure, with its cell estimated from like compounds, by learned potentials and a fit to DFT's volumes"}, "values": {"electron_mass_mₑ": 1.1, "electron_density_of_states_mass_mₑ": 2.2, "effective_density_of_conduction_states_at_300_K_per_cm3": 8.2e+19, "conduction_bottom_at": "X", "distance_to_the_next_conduction_band_eV": 0.75, "hole_mass_mₑ": 3.4, "hole_density_of_states_mass_mₑ": 14, "effective_density_of_valence_states_at_300_K_per_cm3": 1.3e+21, "valence_top_at": "Γ", "distance_to_the_next_valence_band_eV": 0.0}, "ground_state": {"method": "r²SCAN", "program": "dft", "energy_above_hull_meV_per_atom": 0, "magnetic_order": "none"}, "notes_on_the_results": {"notes": ["Three bands meet at the valence top, to within 5 meV."], "on_the_method": {"known_error": "We have no test on bands as narrow as its holes', whose masses depend strongly on the functional, and whose real carriers often hop as small polarons, while in our tests the electrons' masses of 12 semiconductors were 8% off HSE06's."}}, "run_times": {"this_property": ["r²SCAN single point with band energies, 4 runs (10 atoms, 4×4×4 k-mesh): from 3 s (bands at 1 k-point) to 22 s (bands at 128 k-points) on 4 vCPUs, summing to 39 s.", "r²SCAN single point with band energies, 2 runs (10 atoms, 4×4×4 k-mesh, bands at 320 k-points): 19 s each on 16 vCPUs (Intel Xeon).", "BoltzTraP2, band interpolation and Boltzmann transport (10 atoms, 8 bands, 232 irreducible k-points): 8 s on 4 vCPUs (Intel Xeon).", "Together these used 13 vCPU-minutes."]}}